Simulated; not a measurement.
{"formula": "FrAs4O6Cl", "space_group": "P6/mmm", "property": "Bader charges", "method": {"name": "r²SCAN+rVV10, with Bader's analysis of the density", "program": "our DFT code", "known_error": "In our tests on over 100 crystals, our DFT code's and VASP's mean charges of an element differed by 0.01 e in the median, and by about 0.3 e at most, in perchlorates, where our DFT code's match a calculation with all the electrons."}, "notes": ["A Bader charge is not an oxidation state: in a salt it's usually smaller, and in an alloy it also counts how the atoms share the space.", "Our own script averages the atoms' charges, and gives any maximum of the density on a bond between two like atoms of a non-metal or metalloid to those atoms.", "The values leave out spin–orbit coupling.", "The remaining notes are on the crystal's structure and ground state.", "Nearly all the compounds of Fr from which the hull is built are copies of like elements' compounds, so a missing competing phase is likelier than usual.", "The gap in r²SCAN+rVV10 is typically 20 to 30% too narrow, by our tests."], "values": {"mean_charges_e": {"Fr": 0.93, "As": 1.78, "O": -1.21, "Cl": -0.76}, "mean_basin_volumes_Å3": {"Fr": 39.9, "As": 15.9, "O": 15.4, "Cl": 32.8}}, "structure": {"cell": {"a": 5.261, "c": 9.635}, "sites": [["Fr", "1a", 0, 0, 0], ["As", "4h", "1/3", "2/3", 0.3124], ["O", "6i", 0.5, 0, 0.2114], ["Cl", "1b", 0, 0, 0.5]], "relaxed_in": "r²SCAN+rVV10", "starting_structure": "a guess, made by putting other elements into another crystal's structure, with its cell estimated from like compounds, by learned potentials and a fit to DFT's volumes"}, "ground_state": {"method": "r²SCAN+rVV10", "program": "our DFT code", "energy_above_hull_meV_per_atom": 0, "magnetic_order": "none"}, "run_times": {"this_property": ["Our DFT code, r²SCAN+rVV10 single point with Bader charges (12 atoms, 196 k-points): 26 s on 4 vCPUs (Intel Xeon)."]}}